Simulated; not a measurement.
{"series": "Adsorption of the compounds MCp2 on Si(100)-(2×1), with one Cl on each dimer atom", "what_changes": "the central atom M", "about": "These values are gathered from the members' own records, and the series may have further members that aren't given here. A pair of members is compared in the methods that have both. The methods disagree on it if two put it in opposite orders, each by more than any stated margin, and it's otherwise too close to tell if one is within that margin. Signs are counted likewise. A percentage is null where the mean size is within the margin. Agreement between methods doesn't show that they're right.", "quantities": [{"quantity": "adsorption energy, in eV", "methods_and_checks": ["Plane-wave PAW DFT, with one adsorbate in a periodic slab's cell. A learned potential proposed the poses, r²SCAN+rVV10 relaxed the best, and the other functionals took its lowest structure, which they relaxed again on metals and left as it was elsewhere, so another form may be lower in them. Each value is for the lowest structure found in which the adsorbate stays whole, counted from the clean slab and the free adsorbate, and is negative for binding. A member that reacted in every start, or in effect in its lowest structure, is missing. Reactions weren't searched for and no barrier was calculated, so a member with no remark on a lower product may be only metastable too. Members can also differ in their cell, as each one's coverage shows, and unlike surfaces in their slab's thickness and in how fully they're ended."], "members": [{"member": "MgCp2", "note": "0.8 per nm²; no bond to the surface; its class is unchecked against measurements", "r²SCAN+rVV10": -0.49, "rev-vdW-DF2": -0.43, "RPBE-D3": -0.42, "HSE06-D3": -0.51, "ωB97M-V": -0.55}, {"member": "CoCp2", "note": "0.8 per nm²; no bond to the surface; its class is unchecked against measurements; its own record has a doubt", "r²SCAN+rVV10": -0.92, "rev-vdW-DF2": -0.95, "RPBE-D3": -0.89, "HSE06-D3": -0.6}, {"member": "NiCp2", "note": "0.8 per nm²; no bond to the surface; its class is unchecked against measurements; its own record has a doubt", "r²SCAN+rVV10": -0.56, "rev-vdW-DF2": -0.57, "RPBE-D3": -0.53, "HSE06-D3": -0.49}, {"member": "RuCp2", "note": "0.8 per nm²; no bond to the surface; its class is unchecked against measurements", "r²SCAN+rVV10": -0.55, "rev-vdW-DF2": -0.47, "RPBE-D3": -0.47, "HSE06-D3": -0.55, "ωB97M-V": -0.61}], "agreement": {"margin": 0.05, "all methods": {"on_each_member's_sign": {"agree": 4, "disagree": 0}, "on_each_pair's_order": {"agree": 2, "disagree": 1, "too_close_to_tell": 3}}, "rev-vdW-DF2 against r²SCAN+rVV10": {"on_each_member's_sign": {"agree": 4, "disagree": 0}, "on_each_pair's_order": {"agree": 4, "disagree": 0, "too_close_to_tell": 2}, "mean_difference": 0.025, "mean_absolute_difference_as_percent_of_the_mean_size": 7.1, "mean_absolute_difference_in_changes_between_members_as_percent_of_their_mean_size": 30.8}, "RPBE-D3 against r²SCAN+rVV10": {"on_each_member's_sign": {"agree": 4, "disagree": 0}, "on_each_pair's_order": {"agree": 4, "disagree": 0, "too_close_to_tell": 2}, "mean_difference": 0.0525, "mean_absolute_difference_as_percent_of_the_mean_size": 8.3, "mean_absolute_difference_in_changes_between_members_as_percent_of_their_mean_size": 14.6}, "HSE06-D3 against r²SCAN+rVV10": {"on_each_member's_sign": {"agree": 4, "disagree": 0}, "on_each_pair's_order": {"agree": 2, "disagree": 0, "too_close_to_tell": 4}, "mean_difference": 0.0925, "mean_absolute_difference_as_percent_of_the_mean_size": 16.3, "mean_absolute_difference_in_changes_between_members_as_percent_of_their_mean_size": 83.8}, "ωB97M-V against r²SCAN+rVV10": {"on_each_member's_sign": {"agree": 2, "disagree": 0}, "on_each_pair's_order": {"agree": 1, "disagree": 0}, "mean_difference": -0.06, "mean_absolute_difference_as_percent_of_the_mean_size": 11.5, "mean_absolute_difference_in_changes_between_members_as_percent_of_their_mean_size": 0.0}}}]}